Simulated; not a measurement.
{"series": "O replaced by 2 X (3.1 per nm², or 4/3 for each (1×1) cell of the unreconstructed face), on bare monoclinic HfO₂(-111)", "what_changes": "the halogen X", "about": "These values are gathered from the members' own records, and the series may have further members that aren't given here. A pair of members is compared in the methods that have both. The methods disagree on it if two put it in opposite orders, each by more than any stated margin, and it's otherwise too close to tell if one is within that margin. Signs are counted likewise. A percentage is null where the mean size is within the margin. Agreement between methods doesn't show that they're right.", "quantities": [{"quantity": "the mean energy of O(surface) + 2 HX(g) → 2 X(surface) + H₂O(g), in eV", "methods_and_checks": ["r²SCAN+rVV10, on the lowest structures that a search on learned potentials and DFT's relaxations found. A mean or a change counts from the starting surface. RPBE, rev-vdW-DF2 and HSE06 are single points on the r²SCAN+rVV10 structures and lattice, and of those only rev-vdW-DF2 has dispersion. The cell keeps the untreated lattice, so a modified layer can be strained. Energies have no zero-point, thermal or spin–orbit terms, and none is a barrier. These values haven't been checked against measurements."], "members": [{"member": "F", "note": "The added atoms lie on the surface, and break none of its back bonds.", "r²SCAN+rVV10": -2.39, "RPBE": -1.68, "rev-vdW-DF2": -2.08, "HSE06": -2.08}, {"member": "Cl", "note": "The added atoms lie on the surface, and break none of its back bonds.", "r²SCAN+rVV10": -1.83, "RPBE": -0.77, "rev-vdW-DF2": -1.53, "HSE06": -1.44}, {"member": "Br", "note": "The added atoms lie on the surface, and break none of its back bonds.", "r²SCAN+rVV10": -1.86, "RPBE": -0.67, "rev-vdW-DF2": -1.52, "HSE06": -1.42}], "agreement": {"margin": 0.03, "all methods": {"on_each_member's_sign": {"agree": 3, "disagree": 0}, "on_each_pair's_order": {"agree": 2, "disagree": 0, "too_close_to_tell": 1}}, "RPBE against r²SCAN+rVV10": {"on_each_member's_sign": {"agree": 3, "disagree": 0}, "on_each_pair's_order": {"agree": 2, "disagree": 0, "too_close_to_tell": 1}, "mean_difference": 0.987, "mean_absolute_difference_as_percent_of_the_mean_size": 48.7, "mean_absolute_difference_in_changes_between_members_as_percent_of_their_mean_size": 85.7}, "rev-vdW-DF2 against r²SCAN+rVV10": {"on_each_member's_sign": {"agree": 3, "disagree": 0}, "on_each_pair's_order": {"agree": 2, "disagree": 0, "too_close_to_tell": 1}, "mean_difference": 0.317, "mean_absolute_difference_as_percent_of_the_mean_size": 15.6, "mean_absolute_difference_in_changes_between_members_as_percent_of_their_mean_size": 7.1}, "HSE06 against r²SCAN+rVV10": {"on_each_member's_sign": {"agree": 3, "disagree": 0}, "on_each_pair's_order": {"agree": 2, "disagree": 0, "too_close_to_tell": 1}, "mean_difference": 0.38, "mean_absolute_difference_as_percent_of_the_mean_size": 18.8, "mean_absolute_difference_in_changes_between_members_as_percent_of_their_mean_size": 23.2}}}, {"quantity": "the rise of the vacuum level over the slab's inside, in eV", "methods_and_checks": ["r²SCAN+rVV10, on the lowest structures that a search on learned potentials and DFT's relaxations found. A mean or a change counts from the starting surface. RPBE, rev-vdW-DF2 and HSE06 are single points on the r²SCAN+rVV10 structures and lattice, and of those only rev-vdW-DF2 has dispersion. The cell keeps the untreated lattice, so a modified layer can be strained. Energies have no zero-point, thermal or spin–orbit terms, and none is a barrier. These values haven't been checked against measurements."], "members": [{"member": "F", "r²SCAN+rVV10": 0.54, "RPBE": 0.55, "rev-vdW-DF2": 0.52, "HSE06": 0.59}, {"member": "Cl", "r²SCAN+rVV10": 1.13, "RPBE": 1.16, "rev-vdW-DF2": 1.03, "HSE06": 1.17}, {"member": "Br", "r²SCAN+rVV10": 1.12, "RPBE": 1.12, "rev-vdW-DF2": 0.98, "HSE06": 1.15}], "agreement": {"margin": 0.03, "all methods": {"on_each_member's_sign": {"agree": 3, "disagree": 0}, "on_each_pair's_order": {"agree": 2, "disagree": 0, "too_close_to_tell": 1}}, "RPBE against r²SCAN+rVV10": {"on_each_member's_sign": {"agree": 3, "disagree": 0}, "on_each_pair's_order": {"agree": 2, "disagree": 0, "too_close_to_tell": 1}, "mean_difference": 0.0133, "mean_absolute_difference_as_percent_of_the_mean_size": 1.4, "mean_absolute_difference_in_changes_between_members_as_percent_of_their_mean_size": 5.1}, "rev-vdW-DF2 against r²SCAN+rVV10": {"on_each_member's_sign": {"agree": 3, "disagree": 0}, "on_each_pair's_order": {"agree": 2, "disagree": 0, "too_close_to_tell": 1}, "mean_difference": -0.0867, "mean_absolute_difference_as_percent_of_the_mean_size": 9.3, "mean_absolute_difference_in_changes_between_members_as_percent_of_their_mean_size": 20.3}, "HSE06 against r²SCAN+rVV10": {"on_each_member's_sign": {"agree": 3, "disagree": 0}, "on_each_pair's_order": {"agree": 2, "disagree": 0, "too_close_to_tell": 1}, "mean_difference": 0.04, "mean_absolute_difference_as_percent_of_the_mean_size": 4.3, "mean_absolute_difference_in_changes_between_members_as_percent_of_their_mean_size": 3.4}}}, {"quantity": "the energy to take off HfX₄(g), in eV", "methods_and_checks": ["r²SCAN+rVV10. Each value is one local removal from the lowest structure that a search found, with ligands from within 5 Å. What stays behind was only relaxed, so a value is an upper bound, and can jump by several eV between members with the atom that was within reach and how well its hole heals. All the methods share those structures, so their agreement doesn't make such a jump a trend in etching. None has been checked against a measurement. RPBE, rev-vdW-DF2 and HSE06 are single points on the r²SCAN+rVV10 structures and lattice, and of those only rev-vdW-DF2 has dispersion. The cell keeps the untreated lattice, so a modified layer can be strained. Energies have no zero-point, thermal or spin–orbit terms, and none is a barrier."], "members": [{"member": "F", "note": "Bonds cut: 6 Hf–O and 6 Hf–F. It had 1 of its 4 ligands, and took 3 from other atoms.", "r²SCAN+rVV10": 7.02, "RPBE": 3.22, "rev-vdW-DF2": 5.83, "HSE06": 5.45}, {"member": "Cl", "note": "Bonds cut: 6 Hf–O and 6 Hf–Cl. It had 1 of its 4 ligands, and took 3 from other atoms.", "r²SCAN+rVV10": 6.13, "RPBE": 1.78, "rev-vdW-DF2": 5.12, "HSE06": 4.3}, {"member": "Br", "note": "Bonds cut: 6 Hf–O and 6 Hf–Br. It had 1 of its 4 ligands, and took 3 from other atoms.", "r²SCAN+rVV10": 6.16, "RPBE": 1.58, "rev-vdW-DF2": 5.13, "HSE06": 4.22}], "agreement": {"margin": 0.03, "all methods": {"on_each_member's_sign": {"agree": 3, "disagree": 0}, "on_each_pair's_order": {"agree": 2, "disagree": 0, "too_close_to_tell": 1}}, "RPBE against r²SCAN+rVV10": {"on_each_member's_sign": {"agree": 3, "disagree": 0}, "on_each_pair's_order": {"agree": 2, "disagree": 0, "too_close_to_tell": 1}, "mean_difference": -4.24, "mean_absolute_difference_as_percent_of_the_mean_size": 65.9, "mean_absolute_difference_in_changes_between_members_as_percent_of_their_mean_size": 87.6}, "rev-vdW-DF2 against r²SCAN+rVV10": {"on_each_member's_sign": {"agree": 3, "disagree": 0}, "on_each_pair's_order": {"agree": 2, "disagree": 0, "too_close_to_tell": 1}, "mean_difference": -1.08, "mean_absolute_difference_as_percent_of_the_mean_size": 16.7, "mean_absolute_difference_in_changes_between_members_as_percent_of_their_mean_size": 20.2}, "HSE06 against r²SCAN+rVV10": {"on_each_member's_sign": {"agree": 3, "disagree": 0}, "on_each_pair's_order": {"agree": 2, "disagree": 0, "too_close_to_tell": 1}, "mean_difference": -1.78, "mean_absolute_difference_as_percent_of_the_mean_size": 27.7, "mean_absolute_difference_in_changes_between_members_as_percent_of_their_mean_size": 41.6}}}]}